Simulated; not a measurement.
{"formula": "Mg2Ir3Sn", "space_group": "R-3m", "property": "plasma frequency and Fermi velocity", "method": {"name": "r²SCAN", "program": "The DFT code and BoltzTraP2 26.3.1", "known_error": "In our tests on 28 metals, its plasma frequencies missed the measured ones by 13% in the median and were mostly too high, most of all in the magnets Fe and FeSn, at 1.7 and 2.6 times the measured."}, "notes": ["BoltzTraP2 interpolated the bands from 580 irreducible k-points. The sums over the Fermi surface are at 300 K, without spin–orbit coupling. The plasma frequency is Drude's, unscreened. All electrons are taken to have one mean free path λ, which isn't calculated. Correlations that make electrons heavier are left out.", "These are the figures of the magnetic order that is given, and can change much with that order."], "caution": "The crystal's structure or ground state is in some doubt; see the notes after the results.", "values": {"plasma_frequency_eV": 2.96, "rms_fermi_velocity_1e5_m_per_s": 3.15, "resistivity_times_mean_free_path_1e-16_ohm_m2": 19.2, "lowest_plasma_frequency_eV": 2.63, "highest_plasma_frequency_eV": 3.53, "resistivity_times_mean_free_path_along_best_axis_1e-16_ohm_m2": 15.4, "resistivity_times_mean_free_path_along_worst_axis_1e-16_ohm_m2": 22.0, "spin_polarisation_of_current_percent": 19}, "structure": {"cell": {"a": 5.406, "c": 12.481}, "sites": [["Mg", "6c", 0, 0, 0.3799], ["Ir", "9d", 0.5, 0, 0.5], ["Sn", "3a", 0, 0, 0]], "relaxed_in": "r²SCAN", "starting_structure": "a guess, made by putting other elements into a known structure and scaling its cell"}, "ground_state": {"method": "r²SCAN", "program": "dft", "energy_above_hull_meV_per_atom": 235, "magnetic_order": "ferromagnetic"}, "notes_on_the_results": {"notes": ["The plasma frequency is 2.63 eV in the ab plane and 3.53 along c, with a root mean square of 2.96.", "The resistivity times λ is 22.0 × 10⁻¹⁶ Ω m² in the ab plane and 15.4 along c, with a harmonic mean of 19.2.", "The mean plasma frequency is 2.29 eV for the majority spin and 1.88 eV for the minority spin, which add in squares. In these sums the two spins have 0.25 and 0.34 states per eV and atom, with root-mean-square velocities of 3.73 and 2.64 × 10⁵ m/s. With one relaxation time, the current's spin polarisation is 19%, in favour of the majority spin.", "The remaining notes are on the crystal's structure and ground state.", "The crystal lies 235 meV per atom above another structure of this formula, one built by analogy with a form of Mg₂Rh₃Sn, in space group P-3m1.", "DFT often gives a metal weak moments that the real one lacks, so this one's may not be real."]}, "run_times": {"this_property": ["r²SCAN single point with band energies, 5 runs (6 atoms, 1,024 k-points, spin-polarised): from 9 s (bands at 231 k-points) to 25 s (bands at 580 k-points) on 16 vCPUs, summing to 95 s.", "BoltzTraP2, band interpolation and Boltzmann transport, 3 runs (6 atoms, 13 bands): from 5 s (85 irreducible k-points) to 6 s (580 irreducible k-points) on 4 vCPUs (AMD EPYC), summing to 17 s.", "Together these used 26 vCPU-minutes."]}}